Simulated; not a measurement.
{"series": "Local modes of B_Ga–Be_i in wurtzite GaN, by charge", "what_changes": "the charge", "about": "These values are gathered from the members' own records, and the series may have further members that aren't given here. A pair of members is compared in the methods that have both. The methods disagree on it if two put it in opposite orders, each by more than any stated margin, and it's otherwise too close to tell if one is within that margin. Signs are counted likewise. A percentage is null where the mean size is within the margin. Agreement between methods doesn't show that they're right.", "quantities": [{"quantity": "the harmonic wavenumber of the highest local vibrational mode of the defect's light atoms and their neighbours, in cm⁻¹", "methods_and_checks": ["Plane-wave PAW DFT in VASP, by finite displacements, in cells of 64 to 224 sites. Each method relaxes the defect itself, on one fixed lattice. A mode counts as local only outside the host's phonon bands, so a defect with none may still vibrate faster than one whose mode lies in a gap between them. Another method's value is for the mode that is highest in r²SCAN, though it may not be that method's own highest. It's r²SCAN's value times their ratio, which may be from a smaller cell or fewer k-points. A small v is a vacancy. For modes of heavier atoms, r²SCAN passed a check against 45 measured lines in semiconductors, with none in an oxide. It found no mode for one. Its harmonic values of the rest were 2.0% off on average and 9% at worst, and its changes between defects in one host were 8% off, with the right sign in 269 of the 270 that were over 3%. HSE06 was about 2% off, and PBEsol and RPBE 3 to 4% too low."], "members": [{"member": "0", "note": "In r²SCAN it lies 59% above the host's phonon bands. The light atom with the largest share is B (59%), which is nearest to N at 1.43 Å and N at 1.52 Å.", "r²SCAN": 1184.0, "HSE06": 1211.0, "PBEsol": 1172.0, "RPBE": 1180.0}, {"member": "+2", "note": "In r²SCAN it lies 51% above the host's phonon bands. The light atom with the largest share is B (67%), which is nearest to N at 1.46 Å and N at 1.55 Å.", "r²SCAN": 1122.0, "HSE06": 1140.0, "PBEsol": 1117.0, "RPBE": 1131.0}], "agreement": {"margin": 10.0, "all methods": {"on_each_member's_sign": {"agree": 2, "disagree": 0}, "on_each_pair's_order": {"agree": 1, "disagree": 0}}, "HSE06 against r²SCAN": {"on_each_member's_sign": {"agree": 2, "disagree": 0}, "on_each_pair's_order": {"agree": 1, "disagree": 0}, "mean_difference": 22.5, "mean_absolute_difference_as_percent_of_the_mean_size": 2.0, "mean_absolute_difference_in_changes_between_members_as_percent_of_their_mean_size": 14.5}, "PBEsol against r²SCAN": {"on_each_member's_sign": {"agree": 2, "disagree": 0}, "on_each_pair's_order": {"agree": 1, "disagree": 0}, "mean_difference": -8.5, "mean_absolute_difference_as_percent_of_the_mean_size": 0.7, "mean_absolute_difference_in_changes_between_members_as_percent_of_their_mean_size": 11.3}, "RPBE against r²SCAN": {"on_each_member's_sign": {"agree": 2, "disagree": 0}, "on_each_pair's_order": {"agree": 1, "disagree": 0}, "mean_difference": 2.5, "mean_absolute_difference_as_percent_of_the_mean_size": 0.6, "mean_absolute_difference_in_changes_between_members_as_percent_of_their_mean_size": 21.0}}}]}